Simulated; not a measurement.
{"material": "amorphous Si₅₄La₄₆ oxynitride with 40% N", "family": "silicate, aluminate and oxynitride glasses", "design": {"Al": 0, "Mg": 0, "Sr": 0, "La": 46, "Y": 0, "Sc": 0, "Ta": 0, "Ti": 0, "nitrogen": 40}, "nominal_atomic_percent": {"Si": 21.82, "La": 18.59, "O": 35.76, "N": 23.84}, "method": "One small cell of this glass, which a learned potential quenched from the melt. r²SCAN in the DFT code relaxed the atoms without spin, in a cell whose volume the potential had set, and HSE06 was run on the result. A gap lies between a cell's highest filled and lowest empty levels at Γ, so tail and defect states count. The formation energy is from the elements' crystals and O₂ and N₂ molecules, with no correction. The quench is many orders of magnitude faster than any real melt's, and the glass has no hydrogen or pores, so a deposited film may be denser or lighter. This composition may crystallise, unmix or lose nitrogen when it is really melted.", "check_against_measurements": "None of these values has been checked against measurements.", "atoms_in_the_cell": {"La": 15, "N": 19, "O": 28, "Si": 17}, "shows_crystalline_order": false, "formation_energy_ev_per_atom": -2.524, "r2scan_gap_ev": 3.565, "hse06_gap_ev": 4.521, "relaxation": {"converged": true, "steps": 7, "energy_change_ev": -0.132, "largest_force_left_ev_per_angstrom": 0.034}, "structure_from_the_learned_potential": {"cubic_cell_side_angstrom": 10.432, "positions_angstrom": {"La": [[8.704, 0.272, 1.792], [0.096, 5.171, 9.046], [3.552, 8.958, 8.689], [4.452, 3.829, 3.05], [9.95, 8.686, 9.426], [9.719, 6.542, 2.281], [9.032, 3.579, 4.558], [5.415, 8.282, 2.307], [7.094, 10.272, 6.686], [6.963, 6.368, 10.008], [0.422, 1.559, 7.334], [4.71, 2.569, 7.158], [5.752, 6.24, 5.794], [0.466, 7.266, 5.712], [1.898, 9.918, 1.933]], "N": [[2.029, 5.079, 7.143], [0.954, 9.977, 5.937], [2.385, 6.549, 9.511], [8.463, 0.265, 9.237], [1.247, 3.036, 5.222], [2.21, 2.735, 2.529], [2.552, 8.452, 4.19], [9.439, 8.911, 4.269], [6.97, 10.028, 3.487], [1.855, 0.05, 9.835], [4.051, 2.065, 10.369], [3.307, 4.598, 0.928], [0.152, 0.999, 3.497], [4.614, 6.399, 3.73], [6.528, 0.779, 0.263], [7.382, 2.366, 2.951], [4.449, 4.506, 8.782], [5.95, 3.942, 0.891], [6.976, 2.43, 8.233]], "O": [[1.471, 2.821, 10.25], [7.058, 4.2, 6.134], [2.093, 5.672, 4.41], [4.2, 6.858, 7.461], [9.243, 6.66, 10.419], [3.867, 4.001, 5.42], [10.318, 9.056, 1.327], [7.516, 7.434, 3.051], [7.057, 8.7, 0.583], [5.037, 1.333, 2.532], [4.666, 6.995, 0.441], [8.349, 2.659, 0.343], [7.023, 8.228, 5.525], [2.523, 7.039, 1.981], [10.341, 7.138, 7.831], [0.625, 4.803, 1.193], [9.08, 0.828, 5.776], [5.659, 9.924, 8.616], [2.626, 1.941, 8.065], [2.693, 0.75, 4.264], [4.179, 9.932, 0.946], [7.563, 8.357, 8.634], [7.994, 5.043, 8.501], [5.91, 1.469, 5.166], [9.656, 5.716, 4.56], [3.645, 9.827, 6.464], [9.39, 3.398, 7.167], [8.286, 4.669, 2.154]], "Si": [[1.554, 1.977, 3.891], [6.979, 9.633, 9.639], [1.799, 3.709, 1.217], [2.545, 9.821, 5.267], [4.968, 0.94, 0.883], [3.263, 5.687, 8.219], [10.126, 10.372, 4.808], [6.348, 1.176, 3.62], [2.493, 1.61, 9.68], [7.431, 3.429, 1.57], [3.005, 6.895, 3.666], [4.548, 3.803, 10.34], [7.814, 3.751, 7.543], [7.79, 8.636, 4.112], [3.175, 6.302, 0.571], [7.557, 1.69, 9.651], [2.249, 4.393, 5.604]]}}, "structure_relaxed_by_dft": {"cubic_cell_side_angstrom": 10.432, "positions_angstrom": {"La": [[8.711, 0.306, 1.815], [0.066, 5.191, 9.054], [3.556, 8.979, 8.658], [4.447, 3.816, 3.05], [9.997, 8.738, 9.42], [9.749, 6.553, 2.261], [9.051, 3.579, 4.555], [5.425, 8.303, 2.306], [7.089, 10.269, 6.704], [6.965, 6.391, 10.014], [0.443, 1.592, 7.343], [4.715, 2.539, 7.143], [5.719, 6.239, 5.828], [0.472, 7.248, 5.724], [1.896, 9.906, 1.935]], "N": [[1.989, 5.075, 7.164], [0.994, 9.996, 5.953], [2.404, 6.536, 9.545], [8.441, 0.285, 9.215], [1.273, 3.036, 5.227], [2.168, 2.72, 2.519], [2.579, 8.449, 4.182], [9.441, 8.892, 4.339], [7.008, 10.055, 3.49], [1.803, 0.042, 9.829], [4.035, 2.053, 10.386], [3.308, 4.572, 0.946], [0.155, 0.973, 3.526], [4.628, 6.37, 3.718], [6.526, 0.776, 0.264], [7.372, 2.379, 2.937], [4.394, 4.474, 8.781], [5.943, 3.938, 0.871], [6.965, 2.444, 8.23]], "O": [[1.476, 2.827, 10.207], [7.037, 4.183, 6.13], [2.098, 5.677, 4.421], [4.151, 6.836, 7.46], [9.268, 6.691, 10.406], [3.888, 4.042, 5.457], [10.326, 9.036, 1.349], [7.543, 7.463, 3.021], [7.047, 8.717, 0.57], [5.014, 1.307, 2.531], [4.691, 6.952, 0.474], [8.353, 2.671, 0.338], [6.975, 8.222, 5.492], [2.528, 7.016, 1.993], [10.38, 7.182, 7.84], [0.617, 4.797, 1.172], [9.099, 0.83, 5.816], [5.651, 9.96, 8.611], [2.671, 1.873, 8.063], [2.711, 0.745, 4.256], [4.188, 9.914, 0.909], [7.545, 8.379, 8.603], [7.956, 5.064, 8.48], [5.865, 1.49, 5.136], [9.669, 5.693, 4.539], [3.702, 9.805, 6.427], [9.381, 3.425, 7.182], [8.267, 4.699, 2.118]], "Si": [[1.55, 1.959, 3.901], [6.993, 9.657, 9.631], [1.784, 3.694, 1.199], [2.578, 9.821, 5.261], [4.963, 0.928, 0.878], [3.226, 5.668, 8.241], [10.128, 10.357, 4.852], [6.334, 1.184, 3.605], [2.492, 1.585, 9.681], [7.424, 3.441, 1.556], [3.022, 6.883, 3.67], [4.538, 3.777, 10.336], [7.801, 3.761, 7.535], [7.8, 8.635, 4.115], [3.192, 6.281, 0.596], [7.541, 1.705, 9.652], [2.26, 4.406, 5.631]]}}, "run_times": ["a learned potential's quench at 7 K/ps in LAMMPS, 4 melts to a run, 4 runs (401 atoms): 3,680 to 4,101 s each on 4 vCPUs (AMD EPYC).", "a learned potential's quench of 6 small cells in LAMMPS (79 atoms): 291 s on 4 vCPUs (AMD EPYC).", "r²SCAN relaxation, 6 runs (77 to 79 atoms): 33 to 57 s each on 16 vCPUs (AMD EPYC, Intel Xeon).", "r²SCAN single point, 6 runs (77 to 79 atoms): 7 to 13 s each on 16 vCPUs (AMD EPYC).", "HSE06 single point, 6 runs (77 to 79 atoms): 20 to 41 s each on 16 vCPUs (AMD EPYC)."]}